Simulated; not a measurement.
{"material": "Pmc2₁ InGaN₂(100) [wurtzite (11-20)] on I4/mcm AgAuF₄(100)", "family": "junctions of semiconductors and insulators", "design": {"substrate": "AgAuF4", "film": "InGaN2", "fit": 1}, "method": "One abrupt interface between two stoichiometric slabs in vacuum, at 0 K, with the film strained to the substrate. Indices are on the axes of each space group's standard setting. Each crystal was relaxed beforehand in r²SCAN+rVV10 in VASP. The learned potential PET-MAD ranked its faces and endings, and with D3 chose the arrangement, and but for magnetic metals and some other magnets set the film's thinning and inner displacements and each slab's far face, which DFT holds as they are. r²SCAN+rVV10 in our DFT code (PAW, 480 eV, dipole correction) relaxed up to 6 Å on each side of the interface, and the same atoms of each slab alone, for up to three pairs of endings. The values are those of the pair with the highest work of separation less the cost of its two cuts, which is the potential's less what the bare slabs gain in DFT. Band edges are those of the unstrained bulk crystals in HSE06, plus any spin–orbit shift from r²SCAN in VASP, lined up by the atoms' potentials in each slab's middle, and followed to the interface along any field there.", "check_against_measurements": {"summary": "The valence offsets were compared with published measurements on 103 pairs, whatever face was measured, and the conduction offsets on 40, many of them derived from measured gaps. They were 0.91 and 0.93 eV off (root mean square). Half of the valence offsets were within 0.38 eV, but 19 missed by over 1 eV, and the worst by 3.9 eV. Sorted afterwards, those with a face that is said to be made neutral by a partly filled plane, or with a warning of a field, did no better than predicting no change, and those with a gap of over 6 eV were about 1.2 eV off. The work and the dipole are unchecked. About a fifth of the library was added after this comparison: most of its magnets, ordered alloys and semimetals, every crystal of over 24 atoms, and those with Pr, Nd or a noble gas.", "properties": {"valence offset": {"bar": "missed, with a mean error in a change of 0.92 eV, against a bar of 0.35 and 1.76 for predicting no change", "least_change_taken_as_resolved": "0.95 eV"}, "conduction offset": {"bar": "missed, with a mean error in a change of 0.70 eV, against a bar of 0.35 and 1.42 for predicting no change", "least_change_taken_as_resolved": "0.95 eV"}}}, "known_limit": "Our DFT code often warns that a k-mesh, which is shifted off Γ, lacks the crystal's symmetry. For 107 bulk crystals with that warning, the HSE06 gaps were within 0.1 eV of VASP's. Its effect on the slabs is untested.", "warnings": ["Under this face, InGaN₂'s ordered cell has planes with unlike shares of In and Ga, where a random alloy's are alike. So its bare levels and the values belong to this ordering and ending, and needn't be the alloy's.", "InGaN₂ is a small ordered cell, which stands for a crystal whose mixed atoms are usually disordered. Its gap and band edges may differ from a random one's by a few tenths of an eV.", "Nothing tests how far the two crystals would react in time, or whether this interface could be grown. Other faces, endings or oxygen contents can give very different values."], "caution": "Some of these results are doubtful; see the notes after them.", "substrate": {"formula": "AgAuF4", "space_group": "I4/mcm", "lattice_lengths_A": [5.623, 5.623, 10.803], "face": "(100)", "cells_in_the_ending": 1, "outer_planes_before_relaxing": "F₄, Ag₂Au₂ at 1.0 Å, F₄ at 2.0 Å, F₄ at 2.8 Å", "on_the_relaxed_bare_face": "each element's outermost atom lies at a depth of 0.0 Å for F, 0.9 Å for Au and 1.0 Å for Ag", "hse06_gap_eV": 2.3, "r2scan_rvv10_gap_without_spin_orbit_coupling_eV": 1.03, "spin_orbit_coupling_included": true, "bare_ionisation_energy_eV": 7.97, "bare_electron_affinity_eV": 5.67}, "film": {"formula": "InGaN2", "space_group": "Pmc2_1", "lattice_lengths_A": [3.341, 5.848, 5.45], "face": "(100)", "cells_in_the_ending": 1, "outer_planes_before_relaxing": "Ga₂N₂, In₂N₂ at 1.7 Å", "on_the_relaxed_bare_face": "each element's outermost atom lies at a depth of 0.0 Å for N, 0.3 Å for Ga and 1.7 Å for In", "note": "The lattice lengths are the unstrained crystal's, and the bare levels the strained film's.", "hse06_gap_eV": 1.59, "r2scan_rvv10_gap_without_spin_orbit_coupling_eV": 0.82, "spin_orbit_coupling_included": true, "bare_ionisation_energy_eV": 6.72, "bare_electron_affinity_eV": 5.12}, "fit": "2 cells of InGaN₂(100) on 1 of AgAuF₄(100), with [010] along [010], in 60.7 Å² and 208 atoms; the film is strained by −0.9% and −3.9% in the plane and +2.2% along its normal", "values": {"valence_offset_eV": 0.13, "conduction_offset_eV": -0.58, "work_of_separation_J_per_m2": 2.33, "shortest_distance_across_A": 1.82, "interface_dipole_eV": -1.13, "alignment": "between types I and II, as the two valence edges are nearly level"}, "standard_errors": {}, "definitions": {"valence_offset_eV": "The film's valence edge less the substrate's.", "conduction_offset_eV": "The film's conduction edge less the substrate's.", "work_of_separation_J_per_m2": "The energy to part the interface into two relaxed slabs, with the film still strained.", "shortest_distance_across_A": "The shortest distance between an atom of the substrate and one of the film.", "interface_dipole_eV": "How far joining raises the film's levels against the substrate's, from where a common vacuum level puts them."}, "search": ["the learned potential PET-MAD, with D3's dispersion, relaxed 32 placings of 2 pairs of endings, and has a work of separation of 2.21 J/m² for this one", "AgAuF₄ ends, before relaxing and in one cell of its face, in F₄, Ag₂Au₂ at 1.0 Å, F₄ at 2.0 Å, F₄ at 2.8 Å", "InGaN₂ ends, before relaxing and in one cell of its face, in Ga₂N₂, In₂N₂ at 1.7 Å", "InGaN₂'s indices are on its ordered cell's axes, and its (100) is the (11-20) face of its parent wurtzite"], "other_endings": ["in the same DFT with InGaN₂ ending in In₂N₂, Ga₂N₂ at 1.7 Å, which ranks 0.52 J/m² behind: valence offset +0.31 eV, conduction offset −0.39 eV, dipole −2.26 eV and work of separation 1.81 J/m², with a bare ionisation energy of 5.40 eV for InGaN₂ and N–Au nearest across (its joined cell's furthest atom, of F, moved 2.00 Å; less sure, for a rearranged joined cell and the start of a reaction or of mixing)"], "bonding": "shortest distance across 1.82 Å (Ga–F, the film's atom first); contacts within 1.17 times their covalent radii and 0.7 Å of both atoms' shortest: Ga–F 6.6 per nm² at 1.82–1.95 Å, N–Au 3.3 per nm² at 2.01–2.02 Å, N–Ag 3.3 per nm² at 2.20–2.27 Å", "structure": {"cell_A": [[5.623, 0.0, 0.0], [0.0, 10.803, 0.0], [0.0, 0.0, 60.48]], "symbols": "F F F F Ag Ag Au Au F F F F F F F F Ag Ag Au Au F F F F F F F F Ag Ag Au Au F F F F F F F F Ag Ag Au Au F F F F F F F F Ag Ag Au Au F F F F F F F F Ag Ag Au Au F F F F F F F F Ag Ag Au Au F F F F F F F F Ag Ag Au Au F F F F In In N N Ga Ga N N In In N N Ga Ga N N In In N N Ga Ga N N In In N N Ga Ga N N In In N N Ga Ga N N In In N N Ga Ga N N In In N N Ga Ga N N In In N N Ga Ga N N In In N N Ga Ga N N In In N N Ga Ga N N In In N N Ga Ga N N In In N N Ga Ga N N In In N N Ga Ga N N In In N N Ga Ga N N", "substrate_atoms": 96, "positions_from_the_learned_potential_A": [[1.2, 6.76, 7.66], [4.45, 9.42, 7.67], [1.19, 4.03, 7.67], [4.43, 1.35, 7.66], [2.81, 2.69, 8.64], [2.81, 8.1, 8.65], [0.16, 5.4, 8.56], [5.47, 10.8, 8.56], [4.7, 4.04, 9.47], [0.91, 1.36, 9.46], [4.72, 6.76, 9.47], [0.93, 9.44, 9.47], [3.75, 1.38, 10.52], [1.87, 4.01, 10.52], [3.76, 9.42, 10.52], [1.87, 6.78, 10.52], [0.0, 8.1, 11.43], [5.62, 2.7, 11.43], [2.78, 10.8, 11.49], [2.85, 5.4, 11.49], [1.8, 9.42, 12.46], [3.82, 6.78, 12.45], [1.8, 1.38, 12.45], [3.82, 4.02, 12.45], [0.98, 6.78, 13.35], [4.64, 9.42, 13.35], [0.98, 4.02, 13.35], [4.64, 1.38, 13.35], [2.81, 2.7, 14.34], [2.81, 8.1, 14.34], [5.62, 5.4, 14.34], [5.62, 0.0, 14.34], [4.64, 4.02, 15.32], [0.98, 1.38, 15.32], [4.64, 6.78, 15.32], [0.98, 9.42, 15.32], [3.79, 1.38, 16.17], [1.83, 4.02, 16.17], [3.79, 9.42, 16.17], [1.83, 6.78, 16.17], [5.62, 8.1, 17.15], [5.62, 2.7, 17.15], [2.81, 0.0, 17.15], [2.81, 5.4, 17.15], [1.83, 9.42, 18.13], [3.79, 6.78, 18.13], [1.83, 1.38, 18.13], [3.79, 4.02, 18.13], [0.98, 6.78, 18.98], [4.64, 9.42, 18.98], [0.98, 4.02, 18.98], [4.64, 1.38, 18.98], [2.81, 2.7, 19.96], [2.81, 8.1, 19.96], [5.62, 5.4, 19.96], [5.62, 0.0, 19.96], [4.64, 4.02, 20.94], [0.98, 1.38, 20.94], [4.64, 6.78, 20.94], [0.98, 9.42, 20.94], [3.79, 1.38, 21.79], [1.83, 4.02, 21.79], [3.79, 9.42, 21.79], [1.83, 6.78, 21.79], [5.62, 8.1, 22.77], [5.62, 2.7, 22.77], [2.81, 0.0, 22.77], [2.81, 5.4, 22.77], [1.83, 9.42, 23.76], [3.79, 6.78, 23.76], [1.83, 1.38, 23.76], [3.79, 4.02, 23.76], [0.99, 6.69, 24.58], [4.59, 9.45, 24.61], [0.91, 3.93, 24.75], [4.69, 1.41, 24.61], [2.83, 2.73, 25.66], [2.81, 8.16, 25.62], [0.04, 5.4, 25.69], [5.58, 10.8, 25.61], [4.66, 4.09, 26.77], [0.92, 1.34, 26.66], [4.92, 6.95, 26.64], [0.81, 9.34, 26.6], [3.59, 0.98, 27.1], [1.92, 3.88, 27.91], [2.88, 9.16, 28.08], [2.48, 6.32, 26.92], [0.22, 7.94, 28.46], [5.54, 2.58, 28.45], [2.94, 0.15, 28.78], [2.58, 5.51, 28.72], [5.34, 10.24, 29.38], [3.37, 7.16, 29.6], [3.26, 2.0, 29.5], [5.08, 4.88, 29.53], [3.36, 5.75, 52.71], [5.14, 8.45, 52.72], [3.15, 7.81, 52.82], [5.34, 10.5, 52.81], [2.37, 8.34, 51.13], [0.51, 5.64, 51.13], [2.27, 10.27, 51.14], [0.61, 7.57, 51.14], [3.25, 5.64, 49.41], [5.24, 8.35, 49.41], [3.18, 7.8, 49.4], [5.32, 10.5, 49.4], [2.35, 8.34, 47.71], [0.52, 5.65, 47.71], [2.27, 10.27, 47.71], [0.6, 7.57, 47.71], [3.25, 5.64, 46.0], [5.24, 8.35, 46.0], [3.18, 7.8, 46.0], [5.31, 10.5, 46.0], [2.35, 8.34, 44.29], [0.52, 5.65, 44.29], [2.27, 10.27, 44.29], [0.6, 7.57, 44.29], [3.25, 5.64, 42.58], [5.24, 8.35, 42.58], [3.18, 7.8, 42.58], [5.31, 10.5, 42.58], [2.35, 8.34, 40.88], [0.52, 5.65, 40.87], [2.27, 10.27, 40.87], [0.6, 7.57, 40.88], [3.25, 5.64, 39.17], [5.24, 8.35, 39.17], [3.18, 7.8, 39.17], [5.31, 10.5, 39.17], [2.35, 8.34, 37.46], [0.52, 5.65, 37.46], [2.27, 10.27, 37.46], [0.6, 7.57, 37.46], [3.25, 5.64, 35.75], [5.24, 8.35, 35.75], [3.18, 7.8, 35.75], [5.31, 10.5, 35.75], [2.34, 8.35, 34.07], [0.53, 5.65, 34.08], [2.29, 10.28, 34.03], [0.58, 7.58, 34.03], [3.28, 5.65, 32.29], [5.24, 8.32, 32.26], [3.19, 7.8, 32.4], [5.34, 10.46, 32.4], [2.29, 8.31, 30.76], [0.51, 5.65, 30.79], [2.33, 10.22, 30.57], [0.61, 7.52, 30.58], [3.36, 0.35, 52.71], [5.14, 3.05, 52.72], [3.15, 2.41, 52.82], [5.34, 5.1, 52.81], [2.37, 2.93, 51.13], [0.51, 0.23, 51.13], [2.27, 4.86, 51.14], [0.61, 2.16, 51.14], [3.25, 0.24, 49.41], [5.24, 2.95, 49.41], [3.18, 2.4, 49.4], [5.32, 5.1, 49.4], [2.35, 2.94, 47.71], [0.52, 0.25, 47.71], [2.27, 4.87, 47.71], [0.6, 2.17, 47.71], [3.25, 0.24, 46.0], [5.24, 2.95, 46.0], [3.18, 2.4, 46.0], [5.31, 5.1, 46.0], [2.35, 2.94, 44.29], [0.52, 0.25, 44.29], [2.27, 4.87, 44.29], [0.6, 2.17, 44.29], [3.25, 0.24, 42.58], [5.24, 2.95, 42.58], [3.18, 2.4, 42.58], [5.31, 5.1, 42.58], [2.35, 2.94, 40.88], [0.52, 0.25, 40.87], [2.27, 4.87, 40.87], [0.6, 2.17, 40.88], [3.25, 0.24, 39.17], [5.24, 2.95, 39.17], [3.18, 2.4, 39.17], [5.31, 5.1, 39.17], [2.35, 2.94, 37.46], [0.52, 0.25, 37.46], [2.27, 4.87, 37.46], [0.6, 2.17, 37.46], [3.25, 0.24, 35.75], [5.24, 2.95, 35.75], [3.18, 2.4, 35.75], [5.31, 5.1, 35.75], [2.33, 2.95, 34.08], [0.53, 0.25, 34.07], [2.29, 4.88, 34.02], [0.56, 2.18, 34.03], [3.31, 0.23, 32.32], [5.19, 2.92, 32.27], [3.15, 2.37, 32.4], [5.31, 5.07, 32.43], [2.19, 2.91, 30.82], [0.57, 0.24, 30.77], [2.26, 4.8, 30.6], [0.54, 2.1, 30.58]], "relaxed_positions_A": [[1.2, 6.76, 7.66], [4.45, 9.42, 7.67], [1.19, 4.03, 7.67], [4.43, 1.35, 7.66], [2.81, 2.69, 8.64], [2.81, 8.1, 8.65], [0.16, 5.4, 8.56], [5.47, 10.8, 8.56], [4.7, 4.04, 9.47], [0.91, 1.36, 9.46], [4.72, 6.76, 9.47], [0.93, 9.44, 9.47], [3.75, 1.38, 10.52], [1.87, 4.01, 10.52], [3.76, 9.42, 10.52], [1.87, 6.78, 10.52], [0.0, 8.1, 11.43], [5.62, 2.7, 11.43], [2.78, 10.8, 11.49], [2.85, 5.4, 11.49], [1.8, 9.42, 12.46], [3.82, 6.78, 12.45], [1.8, 1.38, 12.45], [3.82, 4.02, 12.45], [0.98, 6.78, 13.35], [4.64, 9.42, 13.35], [0.98, 4.02, 13.35], [4.64, 1.38, 13.35], [2.81, 2.7, 14.34], [2.81, 8.1, 14.34], [5.62, 5.4, 14.34], [5.62, 0.0, 14.34], [4.64, 4.02, 15.32], [0.98, 1.38, 15.32], [4.64, 6.78, 15.32], [0.98, 9.42, 15.32], [3.79, 1.38, 16.17], [1.83, 4.02, 16.17], [3.79, 9.42, 16.17], [1.83, 6.78, 16.17], [5.62, 8.1, 17.15], [5.62, 2.7, 17.15], [2.81, 0.0, 17.15], [2.81, 5.4, 17.15], [1.83, 9.42, 18.13], [3.79, 6.78, 18.13], [1.83, 1.38, 18.13], [3.79, 4.02, 18.13], [0.98, 6.78, 18.98], [4.64, 9.42, 18.98], [0.98, 4.02, 18.98], [4.64, 1.38, 18.98], [2.81, 2.7, 19.96], [2.81, 8.1, 19.96], [5.62, 5.4, 19.96], [5.62, 0.0, 19.96], [4.64, 4.02, 20.94], [0.98, 1.38, 20.94], [4.64, 6.78, 20.94], [0.98, 9.42, 20.94], [3.79, 1.38, 21.79], [1.83, 4.02, 21.79], [3.79, 9.42, 21.79], [1.83, 6.78, 21.79], [5.62, 8.1, 22.77], [5.62, 2.7, 22.77], [2.81, 0.0, 22.77], [2.81, 5.4, 22.77], [1.83, 9.42, 23.76], [3.79, 6.78, 23.76], [1.83, 1.38, 23.76], [3.79, 4.02, 23.76], [0.98, 6.71, 24.56], [4.58, 9.43, 24.6], [0.92, 3.94, 24.71], [4.69, 1.4, 24.59], [2.81, 2.74, 25.65], [2.81, 8.15, 25.63], [0.04, 5.41, 25.65], [5.58, 10.79, 25.59], [4.68, 4.08, 26.71], [0.92, 1.34, 26.6], [4.91, 6.94, 26.6], [0.8, 9.34, 26.57], [3.62, 1.0, 27.08], [1.9, 3.83, 27.89], [2.91, 9.17, 28.01], [2.47, 6.23, 26.84], [0.2, 7.93, 28.43], [5.51, 2.56, 28.4], [2.95, 0.15, 28.75], [2.55, 5.49, 28.68], [5.33, 10.23, 29.35], [3.37, 7.15, 29.54], [3.29, 2.01, 29.49], [5.07, 4.89, 29.48], [3.36, 5.75, 52.68], [5.14, 8.45, 52.68], [3.16, 7.81, 52.78], [5.34, 10.51, 52.77], [2.37, 8.34, 51.09], [0.51, 5.64, 51.09], [2.27, 10.27, 51.1], [0.61, 7.57, 51.1], [3.26, 5.65, 49.37], [5.25, 8.35, 49.37], [3.18, 7.8, 49.36], [5.32, 10.5, 49.36], [2.36, 8.34, 47.67], [0.52, 5.65, 47.67], [2.28, 10.27, 47.67], [0.6, 7.57, 47.67], [3.26, 5.64, 45.96], [5.24, 8.35, 45.96], [3.18, 7.8, 45.96], [5.31, 10.5, 45.96], [2.36, 8.34, 44.25], [0.52, 5.65, 44.25], [2.28, 10.27, 44.25], [0.6, 7.57, 44.25], [3.26, 5.64, 42.54], [5.24, 8.35, 42.55], [3.18, 7.8, 42.55], [5.31, 10.5, 42.54], [2.36, 8.34, 40.84], [0.52, 5.65, 40.84], [2.28, 10.27, 40.84], [0.6, 7.57, 40.84], [3.26, 5.64, 39.13], [5.24, 8.35, 39.13], [3.18, 7.8, 39.13], [5.31, 10.5, 39.13], [2.36, 8.34, 37.42], [0.52, 5.65, 37.42], [2.28, 10.27, 37.42], [0.6, 7.57, 37.42], [3.26, 5.64, 35.71], [5.24, 8.35, 35.72], [3.18, 7.8, 35.71], [5.31, 10.5, 35.71], [2.34, 8.35, 34.03], [0.53, 5.66, 34.04], [2.3, 10.28, 33.98], [0.59, 7.58, 33.99], [3.27, 5.65, 32.25], [5.25, 8.32, 32.23], [3.19, 7.8, 32.36], [5.35, 10.46, 32.37], [2.31, 8.3, 30.71], [0.5, 5.65, 30.76], [2.33, 10.22, 30.52], [0.63, 7.51, 30.55], [3.36, 0.35, 52.68], [5.14, 3.05, 52.68], [3.16, 2.41, 52.78], [5.34, 5.1, 52.77], [2.37, 2.94, 51.09], [0.51, 0.24, 51.09], [2.27, 4.87, 51.1], [0.61, 2.16, 51.1], [3.26, 0.24, 49.37], [5.25, 2.95, 49.37], [3.18, 2.4, 49.36], [5.32, 5.1, 49.36], [2.36, 2.94, 47.67], [0.52, 0.25, 47.67], [2.28, 4.87, 47.67], [0.6, 2.17, 47.67], [3.26, 0.24, 45.96], [5.24, 2.95, 45.96], [3.18, 2.4, 45.96], [5.31, 5.1, 45.96], [2.36, 2.94, 44.25], [0.52, 0.25, 44.25], [2.28, 4.87, 44.25], [0.6, 2.17, 44.25], [3.26, 0.24, 42.54], [5.24, 2.95, 42.55], [3.18, 2.4, 42.55], [5.31, 5.1, 42.54], [2.36, 2.94, 40.84], [0.52, 0.25, 40.84], [2.28, 4.87, 40.84], [0.6, 2.17, 40.84], [3.26, 0.24, 39.13], [5.24, 2.95, 39.13], [3.18, 2.4, 39.13], [5.31, 5.1, 39.13], [2.36, 2.94, 37.42], [0.52, 0.25, 37.42], [2.28, 4.87, 37.42], [0.6, 2.17, 37.42], [3.26, 0.24, 35.71], [5.24, 2.95, 35.72], [3.18, 2.4, 35.71], [5.31, 5.1, 35.71], [2.33, 2.95, 34.04], [0.54, 0.26, 34.03], [2.29, 4.88, 33.98], [0.57, 2.18, 33.99], [3.31, 0.23, 32.27], [5.2, 2.92, 32.22], [3.15, 2.37, 32.37], [5.3, 5.06, 32.4], [2.2, 2.92, 30.78], [0.58, 0.24, 30.73], [2.24, 4.8, 30.56], [0.55, 2.1, 30.52]], "largest_force_eV_per_A": 0.016}, "notes_on_the_results": {"warnings": ["The joined cell has rearranged, moving an atom of F in AgAuF₄ by 2.3 Å, and another search could end elsewhere.", "The crystals have begun to react or mix, and the values include that. These atoms have lost at least half of their shortest bonds to their own crystal, and are bonded to the other: 2 F of AgAuF₄ (from Au to Ga)."]}, "run_times": ["structure search with the learned potential PET-MAD and D3 (208 atoms): 610 s on 16 vCPUs (Intel Xeon).", "r²SCAN+rVV10 potentials and edges of a bulk crystal in our DFT code, 2 runs (8 to 12 atoms): 4 to 5 s each on 16 vCPUs (AMD EPYC).", "HSE06 band edges of a bulk crystal in our DFT code, 2 runs (8 to 12 atoms): 8 to 22 s each on 16 vCPUs (AMD EPYC).", "r²SCAN+rVV10 relaxation of a slab in our DFT code, 5 runs (96 to 208 atoms): 103 to 1,748 s each on 16 vCPUs (AMD EPYC).", "r²SCAN+rVV10 single point of a slab in our DFT code, 5 runs (96 to 208 atoms): 36 to 467 s each on 16 vCPUs (AMD EPYC, Intel Xeon)."]}